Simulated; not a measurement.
{"series": "Wet etching by HO₂⁻, as an oxidant, with 3 further water molecules: MH–M′ in a ten-atom cage, as on a (111) face", "what_changes": "the elements", "about": "These values are gathered from the members' own records, and the series may have further members that aren't given here. A pair of members is compared in the methods that have both. The methods disagree on it if two put it in opposite orders, each by more than any stated margin, and it's otherwise too close to tell if one is within that margin. Signs are counted likewise. A percentage is null where the mean size is within the margin. Agreement between methods doesn't show that they're right.", "quantities": [{"quantity": "the free-energy barrier at 25 °C, in kJ/mol, as the largest rise from the separate reactants, their complex or an intermediate", "methods_and_checks": ["Each cluster is a free molecule, whose name gives the bond that breaks after a dash, or as atoms 1 and 2 of its SMILES, and one step's rate isn't a film's etch rate. The functionals' values are def2-TZVPD single points by PySCF 2.15.1, in SMD water unless another continuum is named, on B3LYP-D4's structures, which a learned potential proposed, and with B3LYP-D4's vibrations. Any CCSD(T) is Psi4 1.11's DLPNO, with MP2's correction to the basis limit and ωB97M-V's solvation. The separate reactants are the cluster alone, and the etchant with its waters, each at 1 mol/L but for water, which is pure. Every method's barrier is along the path whose top is the lowest found by ωB97M-V, though it may start from a minimum beside that path, and every method's highest free energy is on that same path, which needn't be the lowest by the other methods. These calculations missed their check against measurements. ωB97M-V's barriers are 13 kJ/mol (17%) off on average for molecules in water, and order 49 of 53 clearly different pairs rightly, but its differences are about as far off as the measured ones are large. Against films' etch rates it's 27 kJ/mol (30%) off for Si, Ge and their compounds, and 44 (54%) too low for metals' oxides. It orders only 24 of 35 clear pairs of films rightly, and wrongly makes nitride faster than silica in dilute HF, and Ge slower than Si in H₂O₂.", "In our oxidations by peroxides, ωB97M-V is on average 14 kJ/mol (about 12% of the barrier) above CCSD(T) at 100 highest saddles whose O–O is over 1.7 Å, by up to 49, but on average level with it at 292 shorter ones. So a barrier with a long O–O is probably too high, and its choice between two mechanisms with unlike O–O lengths is unreliable.", "The products' complex is the lowest oxidised form that was found, which may lie further steps beyond the last saddle."], "members": [{"member": "SiH–Si at a corner of a ten-atom cage cut from silicon and capped with H, as on a (111) face", "note": "Oxidation in several steps.", "ωB97M-V": 58.7, "PBE0-D3(BJ)": 53.3, "r²SCAN-D4": 45.7, "LC-ωPBE-D3(BJ)": 87.0, "ωB97M-V in C-PCM": 53.7}, {"member": "SiH–Ge at a corner of a ten-atom cage cut from silicon and capped with H, as on a (111) face, with Si elsewhere", "note": "Oxidation in several steps.", "ωB97M-V": 74.4, "PBE0-D3(BJ)": 67.3, "r²SCAN-D4": 47.1, "LC-ωPBE-D3(BJ)": 113.3}, {"member": "GeH–Si at a corner of a ten-atom cage cut from silicon and capped with H, as on a (111) face, with Si elsewhere", "note": "Oxidation in several steps.", "ωB97M-V": 56.8, "PBE0-D3(BJ)": 58.4, "r²SCAN-D4": 53.3, "LC-ωPBE-D3(BJ)": 95.1}, {"member": "GeH–Ge at a corner of a ten-atom cage cut from germanium and capped with H, as on a (111) face", "note": "Oxidation in several steps.", "ωB97M-V": 131.1, "PBE0-D3(BJ)": 121.6, "LC-ωPBE-D3(BJ)": 163.7, "ωB97M-V in C-PCM": 120.8}]}, {"quantity": "the path's highest free energy above the separate reactants at 25 °C, in kJ/mol", "methods_and_checks": ["Each cluster is a free molecule, whose name gives the bond that breaks after a dash, or as atoms 1 and 2 of its SMILES, and one step's rate isn't a film's etch rate. The functionals' values are def2-TZVPD single points by PySCF 2.15.1, in SMD water unless another continuum is named, on B3LYP-D4's structures, which a learned potential proposed, and with B3LYP-D4's vibrations. Any CCSD(T) is Psi4 1.11's DLPNO, with MP2's correction to the basis limit and ωB97M-V's solvation. The separate reactants are the cluster alone, and the etchant with its waters, each at 1 mol/L but for water, which is pure. Every method's barrier is along the path whose top is the lowest found by ωB97M-V, though it may start from a minimum beside that path, and every method's highest free energy is on that same path, which needn't be the lowest by the other methods. These calculations missed their check against measurements. ωB97M-V's barriers are 13 kJ/mol (17%) off on average for molecules in water, and order 49 of 53 clearly different pairs rightly, but its differences are about as far off as the measured ones are large. Against films' etch rates it's 27 kJ/mol (30%) off for Si, Ge and their compounds, and 44 (54%) too low for metals' oxides. It orders only 24 of 35 clear pairs of films rightly, and wrongly makes nitride faster than silica in dilute HF, and Ge slower than Si in H₂O₂.", "In our oxidations by peroxides, ωB97M-V is on average 14 kJ/mol (about 12% of the barrier) above CCSD(T) at 100 highest saddles whose O–O is over 1.7 Å, by up to 49, but on average level with it at 292 shorter ones. So a barrier with a long O–O is probably too high, and its choice between two mechanisms with unlike O–O lengths is unreliable.", "The products' complex is the lowest oxidised form that was found, which may lie further steps beyond the last saddle."], "members": [{"member": "SiH–Si at a corner of a ten-atom cage cut from silicon and capped with H, as on a (111) face", "ωB97M-V": 58.7, "PBE0-D3(BJ)": 53.3, "r²SCAN-D4": 45.7, "LC-ωPBE-D3(BJ)": 87.0, "ωB97M-V in C-PCM": 53.7}, {"member": "SiH–Ge at a corner of a ten-atom cage cut from silicon and capped with H, as on a (111) face, with Si elsewhere", "ωB97M-V": 74.4, "PBE0-D3(BJ)": 67.3, "r²SCAN-D4": 47.1, "LC-ωPBE-D3(BJ)": 113.3}, {"member": "GeH–Si at a corner of a ten-atom cage cut from silicon and capped with H, as on a (111) face, with Si elsewhere", "ωB97M-V": 56.8, "PBE0-D3(BJ)": 58.4, "r²SCAN-D4": 53.3, "LC-ωPBE-D3(BJ)": 95.1}, {"member": "GeH–Ge at a corner of a ten-atom cage cut from germanium and capped with H, as on a (111) face", "ωB97M-V": 131.1, "PBE0-D3(BJ)": 121.6, "LC-ωPBE-D3(BJ)": 163.7, "ωB97M-V in C-PCM": 120.8}]}]}